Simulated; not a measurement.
{"property": "wetting of a surface by a metal: the energies of its first pseudomorphic layers", "metal": "Rh", "substrate": "Au(100)", "series": ["Whole layers on Au(100), by the metal", "Whole layers of Rh, by the substrate"], "slab": "The slab was cut from the bulk crystal, and its lowest 2 atoms are held. Its cell has 9 atoms.", "method": "Plane-wave PAW DFT, with a dipole correction, a 17×17 k-mesh and 0.15 eV of Gaussian smearing, from which the energies are extrapolated to none. r²SCAN+rVV10 (cutoff 450 eV) chose the structures. PBEsol (420 eV), rev-vdW-DF2 (420 eV) and RPBE (420 eV) relaxed those again wherever they give a value, with no wider search. Each of these has its own lattice constant. In the DFT code each final energy had a search for lower electronic states with collinear spins, which doesn't try every magnetic order. There is no spin–orbit, zero-point or thermal term, and no vibrations were calculated. The free atom is in each method's lowest state, which needn't be the real atom's.", "search": "Each layer has one atom in the face's smallest cell. It was relaxed from each deep hollow of the best stack so far. Each method then relaxed the best again from a shifted start with no symmetry, while the other places may be saddles. The buried layer began as the first, with its atom and the substrate's top one swapped. The face's smallest cell allows nothing with a longer period, such as a slightly denser or looser layer, a dislocation, a ripple, or an alloy or antiferromagnetic order within a layer, any of which could lie lower. The clean face is unreconstructed too, which favours wetting where the real one reconstructs.", "definitions": "A layer's energy is the best stack's with it less the best without it, for each atom, over the unstrained bulk metal. If the first is negative, a whole layer is lower than large islands on this bare surface, so the metal wets it in equilibrium. If it's positive, this pseudomorphic layer alone doesn't wet.", "known_errors": "This method missed our own mark against measurements. In r²SCAN+rVV10 the first layer's sign gave the observed growth in 29 of 35 pairs, and wrongly said 'wets' in 1 and 'does not wet' in 5, while guessing that metals alone are wetted gets 29. Most of the latter misses are cobalt's. Real growth needn't be in equilibrium, and no nitride or carbide was among those pairs. On twelve of their own faces, metals' layers, which should be zero, were within 0.04 eV of it (about 1% of their cohesive energies). The smallest cell can hold a layer that isn't stable. Growing a stack layer by layer can miss a lower one. ", "layers'_energies_over_the_bulk_metal_eV": {"layer 1": {"r²SCAN+rVV10": 1.2, "PBEsol": 1.32, "rev-vdW-DF2": 1.27, "RPBE": 1.21}, "layer 2": {"r²SCAN+rVV10": -0.13, "PBEsol": -0.13, "rev-vdW-DF2": -0.11, "RPBE": -0.09}, "layer 3": {"r²SCAN+rVV10": 0.28, "PBEsol": 0.19, "rev-vdW-DF2": 0.19, "RPBE": 0.19}}, "agreement_on_the_sign": {"layer 1": "all 4 methods agree", "layer 2": "all 4 methods agree", "layer 3": "all 4 methods agree"}, "first_layer's_change_of_the_surface_energy_J_per_m2": {"r²SCAN+rVV10": 2.29, "PBEsol": 2.53, "rev-vdW-DF2": 2.39, "RPBE": 2.2}, "first_layer's_binding_against_free_atoms_eV": {"r²SCAN+rVV10": 4.58, "PBEsol": 5.36, "rev-vdW-DF2": 4.84, "RPBE": 3.78}, "first_layer_buried_under_the_substrate's_top_layer_over_lying_on_it_eV": {"r²SCAN+rVV10": -0.68, "PBEsol": -0.75, "rev-vdW-DF2": -0.71, "RPBE": -0.68}, "free_atom's_unpaired_electrons": {"r²SCAN+rVV10": 3.0, "PBEsol": 3.0, "rev-vdW-DF2": 3.0, "RPBE": 3.0}, "bulk_metal_cohesive_energy_eV": {"r²SCAN+rVV10": 5.79, "PBEsol": 6.68, "rev-vdW-DF2": 6.11, "RPBE": 4.99}, "in_r²SCAN+rVV10": {"surface_cell_ang": [[2.9, 0.0], [0.0, 2.9]], "bulk_metal": "fcc, with a = 3.788 Å", "principal_strains_of_the_layers_percent": {"against its own fcc (100)": [8.2, 8.2], "against bcc (100) at the same volume per atom": [-3.6, -3.6]}, "clean_slab": {"work_function_eV": 5.17}, "with 1 layer": {"neighbours_beneath_from_the_first_layer_up": ["4 Au at 2.76 Å, and straight above Au at a depth of 3.91 Å"], "bader_charges_from_the_first_layer_up_e": [0.08], "Hirshfeld_moments_from_the_first_layer_up_muB": [1.24], "top_layer's_d_band_centre_within_-10_to_8_eV_of_the_Fermi_level_eV": -1.41, "work_function_eV": 5.17, "atoms_ang": ["Au 0.000 0.000 2.000", "Au 1.450 1.450 4.050", "Au 0.000 0.000 6.099", "Au 1.450 1.450 8.153", "Au 0.000 0.000 10.206", "Au 1.450 1.450 12.260", "Au 0.000 0.000 14.313", "Au 1.450 1.450 16.365", "Au 0.000 0.000 18.420", "Rh 1.450 1.450 20.272"]}, "with 2 layers": {"neighbours_beneath_from_the_first_layer_up": ["4 Au at 2.85 Å, and straight above Au at a depth of 4.03 Å", "4 Rh at 2.59 Å, and straight above Au at a depth of 3.56 Å"], "bader_charges_from_the_first_layer_up_e": [0.12, -0.01], "Hirshfeld_moments_from_the_first_layer_up_muB": [1.22, 1.51], "top_layer's_d_band_centre_within_-10_to_8_eV_of_the_Fermi_level_eV": -1.82, "work_function_eV": 4.49, "atoms_ang": ["Au 0.000 0.000 2.000", "Au 1.450 1.450 4.050", "Au 0.000 0.000 6.102", "Au 1.450 1.450 8.157", "Au 0.000 0.000 10.212", "Au 1.450 1.450 12.268", "Au 0.000 0.000 14.320", "Au 1.450 1.450 16.373", "Au 0.000 0.000 18.425", "Rh 1.450 1.450 20.404", "Rh 2.900 2.900 21.984"]}, "with 3 layers": {"neighbours_beneath_from_the_first_layer_up": ["3 Au at 2.81 Å and 1 Au at 2.82 Å, and straight above Au at a depth of 3.97 Å", "4 Rh at 2.65 Å, and straight above Au at a depth of 3.61 Å", "4 Rh at 2.62 Å, and straight above Rh at a depth of 3.32 Å"], "bader_charges_from_the_first_layer_up_e": [0.06, 0.08, -0.05], "Hirshfeld_moments_from_the_first_layer_up_muB": [-0.14, 0.39, 0.6], "top_layer's_d_band_centre_within_-10_to_8_eV_of_the_Fermi_level_eV": -1.53, "work_function_eV": 4.92, "atoms_ang": ["Au 0.000 0.000 2.000", "Au 1.450 1.450 4.050", "Au 0.000 0.000 6.100", "Au 1.449 1.449 8.155", "Au -0.001 -0.001 10.208", "Au 1.449 1.449 12.262", "Au -0.001 -0.001 14.315", "Au 1.448 1.448 16.364", "Au -0.002 -0.002 18.408", "Rh 1.448 1.448 20.336", "Rh 2.898 2.898 22.014", "Rh 4.348 4.348 23.652"]}, "with the buried layer": {"top_atoms_ang": ["Au 0.000 0.000 14.307", "Au 1.450 1.450 16.350", "Rh 0.000 0.000 18.235", "Au 1.450 1.450 20.084"]}}, "run_times": ["r²SCAN+rVV10 relaxation of a bulk metal in the DFT code, 2 runs (1 atoms): 8 to 9 s each on 8 vCPUs (AMD EPYC).", "r²SCAN+rVV10 relaxation of a clean slab (9 atoms): 78 s on 16 vCPUs (AMD EPYC).", "r²SCAN+rVV10 relaxation of whole layers, with the search for lower states, in the DFT code, 4 runs (10 to 12 atoms): 294 to 444 s each on 8 vCPUs (AMD EPYC).", "r²SCAN+rVV10 relaxation of whole layers from a shifted start, with no symmetry, in the DFT code, 8 runs (10 to 12 atoms): 107 to 411 s each on 8 vCPUs (AMD EPYC).", "PBEsol relaxation of a bulk metal in the DFT code, 2 runs (1 atoms): 7 to 8 s each on 8 vCPUs (AMD EPYC).", "PBEsol relaxation of a clean slab (9 atoms): 11 s on 16 vCPUs (AMD EPYC).", "PBEsol relaxation of whole layers, with the search for lower states, in the DFT code, 4 runs (10 to 12 atoms): 60 to 108 s each on 8 vCPUs (AMD EPYC).", "PBEsol relaxation of whole layers from a shifted start, with no symmetry, in the DFT code, 4 runs (10 to 12 atoms): 68 to 119 s each on 8 vCPUs (AMD EPYC).", "rev-vdW-DF2 relaxation of a bulk metal in the DFT code, 2 runs (1 atoms): 7 to 8 s each on 8 vCPUs (AMD EPYC).", "rev-vdW-DF2 relaxation of a clean slab (9 atoms): 9 s on 16 vCPUs (AMD EPYC).", "rev-vdW-DF2 relaxation of whole layers, with the search for lower states, in the DFT code, 4 runs (10 to 12 atoms): 68 to 119 s each on 8 vCPUs (AMD EPYC).", "rev-vdW-DF2 relaxation of whole layers from a shifted start, with no symmetry, in the DFT code, 4 runs (10 to 12 atoms): 61 to 80 s each on 8 vCPUs (AMD EPYC).", "RPBE relaxation of a bulk metal in the DFT code, 2 runs (1 atoms): 7 to 8 s each on 8 vCPUs (AMD EPYC).", "RPBE relaxation of a clean slab (9 atoms): 8 s on 16 vCPUs (AMD EPYC).", "RPBE relaxation of whole layers, with the search for lower states, in the DFT code, 4 runs (10 to 12 atoms): 66 to 172 s each on 8 vCPUs (AMD EPYC).", "RPBE relaxation of whole layers from a shifted start, with no symmetry, in the DFT code, 4 runs (10 to 12 atoms): 66 to 150 s each on 8 vCPUs (AMD EPYC, Intel Xeon).", "r²SCAN+rVV10 single point of a clean slab, with the search for lower states, in the DFT code (9 atoms): 63 s on 16 vCPUs (AMD EPYC).", "r²SCAN+rVV10 states of a free atom in the DFT code (1 atoms): 35 s on 8 vCPUs (AMD EPYC).", "PBEsol single point of a clean slab, with the search for lower states, in the DFT code (9 atoms): 38 s on 16 vCPUs (AMD EPYC).", "PBEsol states of a free atom in the DFT code (1 atoms): 15 s on 8 vCPUs (AMD EPYC).", "rev-vdW-DF2 single point of a clean slab, with the search for lower states, in the DFT code (9 atoms): 39 s on 16 vCPUs (AMD EPYC).", "rev-vdW-DF2 states of a free atom in the DFT code (1 atoms): 26 s on 8 vCPUs (AMD EPYC).", "RPBE single point of a clean slab, with the search for lower states, in the DFT code (9 atoms): 40 s on 16 vCPUs (AMD EPYC).", "RPBE states of a free atom in the DFT code (1 atoms): 13 s on 8 vCPUs (AMD EPYC)."]}